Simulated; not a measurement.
{"reaction": "Al(C2H5)3 + O → Al(C2H4)(C2H5)2 + OH", "what": "Abstraction in the gas: O takes H from C.", "about": "One reaction of two uncharged molecules in the gas. The first is a precursor for atomic layer or chemical vapour deposition, a fragment of one or the product of its earlier exchanges, and the other a co-reactant, etchant, by-product or radical that it may meet. Such reactions run where doses overlap, and are only analogues of those on a surface. The reaction was listed by rule, so the same pair may react faster in another way, and its molecules may never have been made. Each is taken as a monomer, though some, such as BH3 and many of Al's, dimerise. Formulas show which atoms are joined, and no multiple bonds.", "method": {"program": "PySCF 2.15.1, in Gaussian basis sets with density fitting. Elements beyond Kr have scalar-relativistic core potentials, and lighter ones no relativity.", "search": "The learned potential OrbMol-v2 searched each molecule's shapes, conformers and spins. It sought the path from random guesses with the bonds half made, and by drawing the free molecules together, and followed each saddle down on both sides. Isomers of one complex are taken to interconvert freely.", "structures": "The lowest few forms of each molecule and the lowest path's saddles were relaxed in ωB97X-D3(BJ), in def2-TZVP with def2-SVP on C and H. So were that path's intermediates, and the reactants' complex and the deepest one where the potential binds them by over 34 kJ/mol, in one whole spin. That functional also gave the harmonic vibrations (by finite differences), the dipoles, the Mayer bond orders and the Hirshfeld charges, whose free atoms are spherical, spin-restricted Hartree–Fock ones.", "energies": "Single points on those structures in def2-TZVPD, with no counterpoise correction. ωB97M-V is the main method, and each molecule has the spin that is lowest in it. Open shells are unrestricted, and so is a singlet saddle, pair's complex or molecule with a partly filled d shell, where ωB97X-D3(BJ) finds that lower. Those states were tested for stability only in that functional, from which the others start. The d⁰ molecules of Cr, Ru and Os were tested too, unless a doubt says otherwise, but are taken as open shells only where all four functionals prefer that by 8 kJ/mol or more, since exact exchange favours it. Other singlet molecules are restricted and untested. r²SCAN has no exact exchange, and usually puts barriers too low. Spin–orbit coupling is left out, but for the levels of free O, OH and halogen atoms, which are from separate first-order PBE0 runs in our DFT code.", "CCSD(T)": "On restricted Hartree–Fock orbitals with a frozen core, in def2-TZVPP, plus MP2's change on going to def2-QZVPP. It isn't extrapolated to a complete basis. Transition metals' outer s and p shells, and the d shells of Ga to Br and In to I, are correlated in these valence bases with no counterpoise correction, which overbinds their saddles and complexes (by up to 26 kJ/mol, or 39%, in a few tests in MP2).", "thermal_terms": "Ideal gases at 1 bar, of rigid rotors with unscaled harmonic vibrations, each in one conformer. The entropy of modes under about 100 cm⁻¹ is damped by Grimme's formula. All the methods share these terms.", "rates": "Transition-state theory from the free reactants over each saddle, with Eckart's tunnelling. That is in series with their meeting, as hard spheres 5 Å across, and with the products' parting, by detailed balance with such a meeting (or for a single product, with its falling apart at kT/h). They're forward rates, in the limit of high pressure, with any complex in a steady state. An error of 10 kJ/mol changes one eightfold at 300 °C. The shared entropies' error can be tenfold too, and isn't in the spread."}, "known_errors": ["Against measurements on small molecules, ωB97M-V missed three of our five marks. Its reaction enthalpies are off by 7 kJ/mol on average (8%) in 27 cases with no transition metal, which passed, and by 20 (24%) in 14 with one, which missed. Its 16 rates of abstraction are off threefold on average, which passed. Its 12 other rates are off twentyfold, and their changes between like cases by 106%, which missed. The worst are its only two of transition metals: Ti(NMe2)4 with NH3 is ten million times too slow, for no known reason, and Fe(CO)4 with H2, which changes spin, 20,000 times too fast. Its 20 activation energies are off by 7 kJ/mol (42%), which missed. In that order CCSD(T), which lacks that Ti case, is off by 6%, 16%, elevenfold, eightfold and 21%. Four more cases have no calculated rate. Nearly all the rates are of silanes and germanes, and none is of Mo, W, Ru, Rh or Ir, nor of an exchange between centres, a silylation, an addition to an oxo or a transfer of O.", "In 47 random cases with a rate, most of them small, a separate search from other random starts gave one over ten times higher in 1 (2%), by 300,000 times, and over ten times lower in 2.", "DFT refines only the potential's lowest saddle for a stage, unless that fails. "], "molecules": {"Al(C2H5)3": {"spin": "singlet", "reacting_bonds": ["C–H 1.10 Å, order 0.96"], "charges_e": ["Al +0.57", "C -0.12"], "dipole_D": 0.0, "symmetry_number": 3}, "O": {"spin": "triplet", "dipole_D": 0.0, "symmetry_number": 1}, "Al(C2H4)(C2H5)2": {"spin": "doublet", "charges_e": ["Al +0.48"], "dipole_D": 0.46, "symmetry_number": 2}, "OH": {"spin": "doublet", "reacting_bonds": ["O–H 0.98 Å, order 0.99"], "charges_e": ["O -0.17"], "dipole_D": 1.75, "symmetry_number": 1}}, "reaction_enthalpy_at_298_K_kJ_mol": {"ωB97M-V": -70.0, "PW6B95-D3(BJ)": -77.9, "PBE0-D3(BJ)": -78.7, "r²SCAN-D4": -95.0, "CCSD(T)": -62.8, "range": "32.2 kJ/mol, 42% of their mean size", "signs": "agree"}, "of_which_zero_point_kJ_mol": -9.8, "reaction_entropy_at_298_K_J_mol_K": 17.6, "ωB97M-V_reaction_free_energy_at_1_bar_kJ_mol": {"100 °C": -77.2, "200 °C": -80.1, "300 °C": -83.1, "400 °C": -86.4}, "paths": [{"whole_spin": "triplet", "tries": 224, "path": "The lowest found. A lower one may exist.", "stages": [{"imaginary_mode_cm-1": "1622i", "enthalpy_over_the_free_reactants_at_298_K_kJ_mol": {"ωB97M-V": -155.4, "PW6B95-D3(BJ)": -171.8, "PBE0-D3(BJ)": -174.8, "r²SCAN-D4": -215.1, "range": "59.7 kJ/mol, 33% of their mean size", "signs": "agree"}, "of_which_zero_point_kJ_mol": -14.0, "entropy_at_298_K_J_mol_K": -122.7, "parting": ["C–H 1.31 Å, order 0.55"], "forming": ["O–H 1.20 Å, order 0.44"], "other_bonds_between_the_two": ["Al–O 1.77 Å, order 1.01", "C–O 2.39 Å, order 0.12"], "charge_on_the_first_reactants_atoms_e": 0.34, "spin_on_them": 1.41, "structure_Å": "Al 0.00 0.00 0.00; C 0.99 0.66 1.57; H 2.03 0.83 1.21; H 0.62 1.66 1.84; C 1.01 -0.26 2.80; H 1.67 0.12 3.60; H 1.35 -1.27 2.54; H 0.01 -0.36 3.25; C -0.42 1.17 -1.51; H 0.54 1.50 -1.96; H -0.87 2.11 -1.13; C -1.31 0.55 -2.59; H -2.30 0.26 -2.18; H -1.51 1.24 -3.43; H -0.87 -0.37 -3.00; C -2.06 -0.63 1.03; H -2.12 0.10 1.84; H -2.65 -0.40 0.13; C -1.72 -2.06 1.30; H -2.48 -2.79 1.01; H -0.73 -2.27 0.46; H -1.28 -2.26 2.29; O 0.00 -1.74 -0.33"}], "lowest_complexes_found": [{"what": "the products' complex", "enthalpy_over_the_free_reactants_at_298_K_kJ_mol": {"ωB97M-V": -287.9, "PW6B95-D3(BJ)": -296.8, "PBE0-D3(BJ)": -294.2, "r²SCAN-D4": -329.8, "range": "41.9 kJ/mol, 14% of their mean size", "signs": "agree"}, "entropy_at_298_K_J_mol_K": -91.2, "parting": ["C–H 3.98 Å, order 0.00"], "forming": ["O–H 0.96 Å, order 0.94"], "other_bonds_between_the_two": ["Al–O 1.72 Å, order 1.16"], "charge_on_the_first_reactants_atoms_e": 0.42, "spin_on_them": 1.96}, {"what": "the reactants' complex", "enthalpy_over_the_free_reactants_at_298_K_kJ_mol": {"ωB97M-V": -196.4, "PW6B95-D3(BJ)": -207.6, "PBE0-D3(BJ)": -204.1, "r²SCAN-D4": -238.7, "range": "42.3 kJ/mol, 20% of their mean size", "signs": "agree"}, "entropy_at_298_K_J_mol_K": -104.7, "parting": ["C–H 1.10 Å, order 0.96"], "forming": ["O–H 2.93 Å, order 0.00"], "other_bonds_between_the_two": ["Al–O 1.76 Å, order 1.08"], "charge_on_the_first_reactants_atoms_e": 0.31, "spin_on_them": 1.05}]}], "rates": {"°C": [100, 200, 300, 400], "log10_rate_constant_cm3_per_molecule_and_s": {"ωB97M-V": [-9.2, -9.2, -9.1, -9.1], "PW6B95-D3(BJ)": [-9.2, -9.2, -9.1, -9.1], "PBE0-D3(BJ)": [-9.2, -9.2, -9.1, -9.1], "r²SCAN-D4": [-9.2, -9.2, -9.1, -9.1], "range": [0.0, 0.0, 0.0, 0.0]}, "ωB97M-V_log10_chance_per_collision": [0.0, 0.0, 0.0, 0.0], "ωB97M-V_limited_at_300_°C_by": "the reactants' meeting, so this is only a ceiling, and the need to line up can make the real rate far lower", "ωB97M-V_tunnelling_factor_at_the_highest_saddle": [1.0, 1.0, 1.0, 1.0]}, "doubts": ["Some of these results are doubtful; see the notes after them."], "notes_on_the_results": {"doubts": ["Its highest saddle lies below the free reactants in electronic energy, where transition-state theory overstates the rate. No barrier was sought on the way into the complex before it.", "At 100 °C and 1 bar a complex's free energy in ωB97M-V is 177 kJ/mol under both the free reactants' and the products'. So once collisions have cooled it the pair can be held there, and the products may come far more slowly than this rate, which counts only free reactants."]}, "run_times": ["search over shapes, conformers and spins, with the learned potential OrbMol-v2, 3 runs (2 to 22 atoms): 9 to 98 s each on 4 vCPUs (AMD EPYC, Intel Xeon).", "ωB97X-D3(BJ) relaxations and vibrations, and single points in four functionals, in PySCF, 2 runs (21 to 22 atoms): 856 to 1,233 s each on 8 vCPUs (AMD EPYC, Intel Xeon).", "ωB97X-D3(BJ) relaxations and vibrations, and single points in four functionals, in PySCF, 2 runs (1 to 2 atoms): 5 to 7 s each on 4 vCPUs (AMD EPYC).", "search for a reaction's path, with the learned potential OrbMol-v2, 2 runs (23 atoms): 796 to 917 s each on 16 vCPUs (AMD EPYC).", "ωB97X-D3(BJ) saddle search and vibrations, and single points in four functionals, in PySCF (23 atoms): 1,690 s on 8 vCPUs (AMD EPYC).", "ωB97X-D3(BJ) relaxation of a complex, its vibrations, and single points in four functionals, in PySCF, 2 runs (23 atoms): 1,626 to 2,147 s each on 8 vCPUs (AMD EPYC).", "CCSD(T) in a triple-zeta basis, and MP2 in that and a quadruple-zeta one, in PySCF, 2 runs (21 to 22 atoms): 1,993 to 12,294 s each on 32 vCPUs (AMD EPYC).", "CCSD(T) in a triple-zeta basis, and MP2 in that and a quadruple-zeta one, in PySCF, 2 runs (1 to 2 atoms): 5 s each on 4 vCPUs (AMD EPYC)."]}